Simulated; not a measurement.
{"reaction": "Rh(acac)(cod) + AlH3 → RhH(cod) + AlH2(acac)", "what": "Exchange of ligands in the gas: acac on Rh changes places with H on the Al of AlH3.", "abbreviations": {"acac": "acetylacetonate, C5H7O2", "cod": "1,5-cyclooctadiene, C8H12"}, "about": "One reaction of two uncharged molecules in the gas. The first is a precursor for atomic layer or chemical vapour deposition, a fragment of one or the product of its earlier exchanges, and the other a co-reactant, etchant, by-product or radical that it may meet. Such reactions run where doses overlap, and are only analogues of those on a surface. The reaction was listed by rule, so the same pair may react faster in another way, and its molecules may never have been made. Each is taken as a monomer, though some, such as BH3 and many of Al's, dimerise. Formulas show which atoms are joined, and no multiple bonds.", "method": {"program": "PySCF 2.15.1, in Gaussian basis sets with density fitting. Elements beyond Kr have scalar-relativistic core potentials, and lighter ones no relativity.", "search": "The learned potential OrbMol-v2 searched each molecule's shapes, conformers and spins. It sought the path from random guesses with the bonds half made, and by drawing the free molecules together, and followed each saddle down on both sides. Isomers of one complex are taken to interconvert freely.", "structures": "The lowest few forms of each molecule and the lowest path's saddles were relaxed in ωB97X-D3(BJ), in def2-TZVP with def2-SVP on C and H. So were that path's intermediates, and the reactants' complex and the deepest one where the potential binds them by over 34 kJ/mol, in one whole spin. That functional also gave the harmonic vibrations (by finite differences), the dipoles, the Mayer bond orders and the Hirshfeld charges, whose free atoms are spherical, spin-restricted Hartree–Fock ones.", "energies": "Single points on those structures in def2-TZVPD, with no counterpoise correction. ωB97M-V is the main method, and each molecule has the spin that is lowest in it. Open shells are unrestricted, and so is a singlet saddle, pair's complex or molecule with a partly filled d shell, where ωB97X-D3(BJ) finds that lower. Those states were tested for stability only in that functional, from which the others start. The d⁰ molecules of Cr, Ru and Os were tested too, unless a doubt says otherwise, but are taken as open shells only where all four functionals prefer that by 8 kJ/mol or more, since exact exchange favours it. Other singlet molecules are restricted and untested. r²SCAN has no exact exchange, and usually puts barriers too low. Spin–orbit coupling is left out, but for the levels of free O, OH and halogen atoms, which are from separate first-order PBE0 runs in our DFT code.", "thermal_terms": "Ideal gases at 1 bar, of rigid rotors with unscaled harmonic vibrations, each in one conformer. The entropy of modes under about 100 cm⁻¹ is damped by Grimme's formula. All the methods share these terms.", "rates": "Transition-state theory from the free reactants over each saddle, with Eckart's tunnelling. That is in series with their meeting, as hard spheres 5 Å across, and with the products' parting, by detailed balance with such a meeting (or for a single product, with its falling apart at kT/h). They're forward rates, in the limit of high pressure, with any complex in a steady state. An error of 10 kJ/mol changes one eightfold at 300 °C. The shared entropies' error can be tenfold too, and isn't in the spread."}, "known_errors": ["Against measurements on small molecules, ωB97M-V missed three of our five marks. Its reaction enthalpies are off by 7 kJ/mol on average (8%) in 27 cases with no transition metal, which passed, and by 20 (24%) in 14 with one, which missed. Its 16 rates of abstraction are off threefold on average, which passed. Its 12 other rates are off twentyfold, and their changes between like cases by 106%, which missed. The worst are its only two of transition metals: Ti(NMe2)4 with NH3 is ten million times too slow, for no known reason, and Fe(CO)4 with H2, which changes spin, 20,000 times too fast. Its 20 activation energies are off by 7 kJ/mol (42%), which missed. In that order CCSD(T), which lacks that Ti case, is off by 6%, 16%, elevenfold, eightfold and 21%. Four more cases have no calculated rate. Nearly all the rates are of silanes and germanes, and none is of Mo, W, Ru, Rh or Ir, nor of an exchange between centres, a silylation, an addition to an oxo or a transfer of O.", "In 47 random cases with a rate, most of them small, a separate search from other random starts gave one over ten times higher in 1 (2%), by 300,000 times, and over ten times lower in 2.", "DFT refines only the potential's lowest saddle for a stage, unless that fails. "], "molecules": {"Rh(acac)(cod)": {"spin": "singlet", "reacting_bonds": ["Rh–O 2.05 Å, order 0.35; summed over that group's 2 donor atoms, 0.70"], "charges_e": ["Rh +0.34"], "dipole_D": 0.47, "symmetry_number": 2}, "AlH3": {"spin": "singlet", "reacting_bonds": ["Al–H 1.59 Å, order 0.95"], "charges_e": ["Al +0.49"], "dipole_D": 0.0, "symmetry_number": 6}, "RhH(cod)": {"spin": "singlet", "reacting_bonds": ["Rh–H 1.59 Å, order 0.89"], "charges_e": ["Rh +0.26"], "dipole_D": 2.25, "symmetry_number": 1}, "AlH2(acac)": {"spin": "singlet", "reacting_bonds": ["Al–O 1.84 Å, order 0.69; summed over that group's 2 donor atoms, 1.38"], "charges_e": ["Al +0.41"], "dipole_D": 5.37, "symmetry_number": 2}}, "reaction_enthalpy_at_298_K_kJ_mol": {"ωB97M-V": -77.7, "PW6B95-D3(BJ)": -83.6, "PBE0-D3(BJ)": -81.3, "r²SCAN-D4": -76.7, "range": "6.9 kJ/mol, 9% of their mean size", "signs": "agree"}, "of_which_zero_point_kJ_mol": 6.7, "reaction_entropy_at_298_K_J_mol_K": 35.7, "ωB97M-V_reaction_free_energy_at_1_bar_kJ_mol": {"100 °C": -91.6, "200 °C": -95.8, "300 °C": -100.2, "400 °C": -104.6}, "paths": [{"whole_spin": "singlet", "tries": 96, "path": "The lowest found. A lower one may exist.", "stages": [{"no_barrier": "On the potential the free reactants can fall together into an intermediate with both the old and the new bonds with no barrier. ωB97X-D3(BJ) single points at 17 places on that approach, from +5 to -124 kJ/mol over those molecules in their lowest spins, show none over 4 kJ/mol, though one between two of them wouldn't show, and that functional and basis tend to bind more than ωB97M-V does."}, {"saddle_between": "an intermediate with both the old and the new bonds and the products' complex, by descents on the potential, whose saddle is like this one", "imaginary_mode_cm-1": "68i", "enthalpy_over_the_free_reactants_at_298_K_kJ_mol": {"ωB97M-V": -125.4, "PW6B95-D3(BJ)": -132.7, "PBE0-D3(BJ)": -129.7, "r²SCAN-D4": -127.1, "range": "7.3 kJ/mol, 6% of their mean size", "signs": "agree"}, "of_which_zero_point_kJ_mol": 10.4, "entropy_at_298_K_J_mol_K": -148.3, "parting": ["Rh–O 2.10 Å, order 0.11", "Al–H 1.78 Å, order 0.45"], "forming": ["Rh–H 1.67 Å, order 0.51", "Al–O 1.82 Å, order 0.74; summed over that group's 2 donor atoms, 0.81"], "other_bonds_between_the_two": ["Rh–Al 2.67 Å, order 0.38"], "charge_on_the_first_reactants_atoms_e": 0.19, "structure_Å": "Rh 0.00 0.00 0.00; C -0.71 -2.17 3.38; H 0.33 -2.48 3.22; H -0.70 -1.14 3.76; H -1.18 -2.83 4.12; C -1.43 -2.20 2.05; O -0.99 -1.47 1.12; C -2.55 -3.04 1.86; H -2.89 -3.65 2.69; C -3.19 -3.19 0.63; C -4.30 -4.20 0.47; H -4.03 -4.90 -0.33; H -4.49 -4.76 1.40; H -5.21 -3.68 0.16; O -2.91 -2.55 -0.45; C 0.09 1.43 1.62; H -0.61 1.02 2.35; C 1.34 0.84 1.52; H 1.55 -0.01 2.18; C 2.55 1.48 0.86; H 2.48 2.58 0.96; H 3.46 1.19 1.40; C 2.69 1.08 -0.62; H 3.29 1.83 -1.17; H 3.25 0.14 -0.68; C 1.36 0.86 -1.31; H 1.42 0.23 -2.21; C 0.22 1.70 -1.20; H -0.52 1.63 -2.00; C 0.20 2.99 -0.40; H -0.46 3.71 -0.90; H 1.20 3.45 -0.40; C -0.30 2.78 1.04; H -1.40 2.82 1.05; H 0.04 3.59 1.70; Al -2.32 -0.91 -0.96; H -0.57 -0.87 -1.31; H -2.86 0.25 0.00; H -2.74 -0.84 -2.50"}], "lowest_complexes_found": [{"what": "the products' complex", "enthalpy_over_the_free_reactants_at_298_K_kJ_mol": {"ωB97M-V": -271.1, "PW6B95-D3(BJ)": -272.7, "PBE0-D3(BJ)": -275.5, "r²SCAN-D4": -273.6, "range": "4.4 kJ/mol, 2% of their mean size", "signs": "agree"}, "entropy_at_298_K_J_mol_K": -153.2, "parting": ["Rh–O 3.40 Å, order 0.00", "Al–H 1.92 Å, order 0.34"], "forming": ["Rh–H 1.64 Å, order 0.62", "Al–O 1.87 Å, order 0.68; summed over that group's 2 donor atoms, 1.35"], "other_bonds_between_the_two": ["Rh–Al 2.40 Å, order 0.66", "Rh–H 1.64 Å, order 0.61"], "charge_on_the_first_reactants_atoms_e": 0.08}, {"what": "an intermediate with both the old and the new bonds", "enthalpy_over_the_free_reactants_at_298_K_kJ_mol": {"ωB97M-V": -145.5, "PW6B95-D3(BJ)": -150.6, "PBE0-D3(BJ)": -149.1, "r²SCAN-D4": -148.8, "range": "5.1 kJ/mol, 3% of their mean size", "signs": "agree"}, "entropy_at_298_K_J_mol_K": -146.4, "parting": ["Rh–O 2.08 Å, order 0.26", "Al–H 1.78 Å, order 0.44"], "forming": ["Rh–H 1.65 Å, order 0.53", "Al–O 1.82 Å, order 0.72"], "other_bonds_between_the_two": ["Rh–Al 2.62 Å, order 0.40"], "charge_on_the_first_reactants_atoms_e": 0.18}]}], "rates": {"°C": [100, 200, 300, 400], "log10_rate_constant_cm3_per_molecule_and_s": {"ωB97M-V": [-9.4, -9.3, -9.3, -9.2], "PW6B95-D3(BJ)": [-9.4, -9.3, -9.3, -9.2], "PBE0-D3(BJ)": [-9.4, -9.3, -9.3, -9.2], "r²SCAN-D4": [-9.4, -9.3, -9.3, -9.2], "range": [0.0, 0.0, 0.0, 0.0]}, "ωB97M-V_log10_chance_per_collision": [0.0, 0.0, 0.0, 0.0], "ωB97M-V_limited_at_300_°C_by": "the reactants' meeting, so this is only a ceiling, and the need to line up can make the real rate far lower", "ωB97M-V_tunnelling_factor_at_the_highest_saddle": [1.0, 1.0, 1.0, 1.0]}, "doubts": ["Some of these results are doubtful; see the notes after them."], "notes_on_the_results": {"doubts": ["DFT didn't confirm the potential's lowest saddle for a stage of the singlet path, so the one given is from its next, which was up to 39 kJ/mol higher.", "Its highest saddle lies below the free reactants in electronic energy, where transition-state theory overstates the rate.", "At 100 °C and 1 bar a complex's free energy in ωB97M-V is 122 kJ/mol under both the free reactants' and the products'. So once collisions have cooled it the pair can be held there, and the products may come far more slowly than this rate, which counts only free reactants."]}, "run_times": ["search over shapes, conformers and spins, with the learned potential OrbMol-v2 (35 atoms): 163 s on 16 vCPUs (AMD EPYC).", "ωB97X-D3(BJ) relaxations and vibrations, and single points in four functionals, in PySCF (35 atoms): 6,096 s on 16 vCPUs (AMD EPYC).", "search over shapes, conformers and spins, with the learned potential OrbMol-v2, 3 runs (4 to 22 atoms): 13 to 60 s each on 4 vCPUs (Intel Xeon).", "ωB97X-D3(BJ) relaxations and vibrations, and single points in four functionals, in PySCF (4 atoms): 15 s on 4 vCPUs (AMD EPYC).", "ωB97X-D3(BJ) relaxations and vibrations, and single points in four functionals, in PySCF, 2 runs (17 to 22 atoms): 460 to 1,527 s each on 8 vCPUs (AMD EPYC).", "search for a reaction's path, with the learned potential OrbMol-v2 (39 atoms): 1,616 s on 16 vCPUs (Intel Xeon).", "ωB97X-D3(BJ) single points along a path, in PySCF (39 atoms): 1,829 s on 32 vCPUs (Intel Xeon).", "ωB97X-D3(BJ) saddle search and vibrations, and single points in four functionals, in PySCF (39 atoms): 16,498 s on 32 vCPUs (AMD EPYC).", "ωB97X-D3(BJ) relaxation of a complex, its vibrations, and single points in four functionals, in PySCF, 3 runs (39 atoms): 6,229 to 11,072 s each on 32 vCPUs (AMD EPYC, Intel Xeon)."]}